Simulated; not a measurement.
{"formula": "SrIrF6", "space_group": "C2/m", "property": "orbital make-up of the electronic states", "method": {"name": "r²SCAN, with Löwdin's projections of the states", "program": "our DFT code", "known_error": "In our tests on 61 crystals, our DFT code and VASP agreed within 0.05 eV on a centre and 1 point on a share nine times in ten, but another choice of orbitals often changes a share by 10 to 60% of itself, and typically moves a centre by 0.1 eV, or by 0.3 for an early metal's d and 0.7 for a metal's p."}, "notes": ["Our DFT code projects the states on free atoms' orbitals, made orthogonal by Löwdin's method, and our own script averages over energy, so counts and shares are approximate.", "A shell's centre is the mean energy of the middle 80% of its filled states, over all its element's atoms, and its marks are the means around their 10% and 90% points. Its count includes its share of the bonds, so a formally empty shell has one too.", "What a shell has below the lowest energy that is counted, as in the 2s bands of N, O and F, is left out, so its count can be short.", "Energies are from the valence-band top, and states are counted down to −12 eV. A shell may have gaps between its marks, so its centre is a mean and needn't be a level. Weight in a distant band can pull a mark far out, and the centre too.", "The shares of the highest filled and the lowest empty state are means over any states that are degenerate with them. Those within 0.3 eV can differ, since a flatter band nearby can outweigh that state.", "The rest of the states lies in shells that aren't named, such as most elements' outer s, or in no orbital, as between the atoms. Most metals' empty p shells aren't projected on, so their neighbours' counts and shares take in part of that weight.", "The empty d shell of Sr is projected on for the shares, and not for the counts.", "The d shell of Sr is wide enough to take in part of the neighbours' states, so its weight in the filled states can be too high.", "These states are calculated without spin–orbit coupling, which would split Ir 5d.", "The remaining notes are on the crystal's structure and ground state.", "With spin–orbit coupling a gap in r²SCAN is usually too narrow, so it needn't be nearer the real one than the gap without.", "The magnetic orders were compared without spin–orbit coupling, which is strong on Ir, and can change which is lowest.", "r²SCAN can choose the wrong magnetic order, or give one to a crystal that really has none."], "caution": "The crystal's structure or ground state is in some doubt; see the notes after the results.", "structure": {"cell": {"a": 6.4, "b": 7.351, "c": 4.628, "beta": 101.79}, "sites": [["Sr", "2a", 0, 0, 0], ["Ir", "2d", 0, 0.5, 0.5], ["F", "4i", 0.204, 0, 0.5648], ["F", "8j", 0.1143, 0.321, 0.7926]], "relaxed_in": "r²SCAN", "starting_structure": "a guess, made by putting other elements into another crystal's structure, and relaxing or resizing it with learned potentials"}, "values": {"filled_shells": {"Ir 5d": {"electrons_per_atom": 6.4, "centre_eV": -3.26, "lower_mark_eV": -7.1, "upper_mark_eV": -0.1}, "F 2p": {"electrons_per_atom": 5.6, "centre_eV": -4.57, "lower_mark_eV": -6.8, "upper_mark_eV": -2.8}}, "shares_within_0.3_eV_of_the_valence_band_top_percent": {"Ir 5d": 68, "F 2p": 30, "Sr 4d": 1, "the rest": 1}, "shares_within_0.3_eV_of_the_conduction_band_bottom_percent": {"Ir 5d": 72, "F 2p": 27, "Sr 4d": 1, "the rest": 1}, "shares_of_the_highest_filled_state_percent": {"Ir 5d": 64, "F 2p": 35, "Sr 4d": 1}, "shares_of_the_lowest_empty_state_percent": {"Ir 5d": 74, "F 2p": 24, "Sr 4d": 1, "the rest": 2}, "other_spins_edge_below_the_valence_band_top_eV": 0.25, "other_spins_edge_above_the_conduction_band_bottom_eV": 2.47, "top_and_bottom_have_opposite_spins": false}, "ground_state": {"method": "r²SCAN", "program": "our DFT code", "energy_above_hull_meV_per_atom": 6, "magnetic_order": "ferromagnetic", "kind_of_order_is_decided_in_this_method": false}, "notes_on_the_results": {"notes": ["The remaining notes are on the crystal's structure and ground state.", "The crystal's relaxation began in space group R-3m with 8 atoms in the primitive cell, and didn't keep that symmetry.", "The crystal lies 6 meV per atom above another structure of this formula, one built by analogy with a form of BaIrF₆, in space group P-1.", "The magnetic order is undecided, since the lowest states are too close to rank with confidence.", "Without a U, the gap in r²SCAN of a compound with moments on an open d shell can be several times too narrow."]}, "run_times": {"this_property": ["Our DFT code, r²SCAN single point with density of states, 2 runs (8 atoms, 252 k-points, 12×12×12 k-mesh for the density of states, spin-polarised): 30 to 33 s each on 16 vCPUs (AMD EPYC).", "Of these, the runs added for the analysis of the shells (methods run: r²SCAN) used 8.8 vCPU-minutes.", "Of these, the runs added for the analysis of the band edges (methods run: r²SCAN) used 8.0 vCPU-minutes.", "A calculation may also rest on runs that weren't added for it."]}}